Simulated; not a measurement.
{"formula": "RaGd2PtO5", "space_group": "P4/mbm", "property": "Bader charges", "method": {"name": "r²SCAN, with Bader's analysis of the density", "program": "our DFT code", "known_error": "In our tests on over 100 crystals, our DFT code's and VASP's mean charges of an element differed by 0.01 e in the median, and by about 0.3 e at most, in perchlorates, where our DFT code's match a calculation with all the electrons."}, "notes": ["Sites are numbered by element in the order of the structure's list, and are given only where an element's atoms differ by 0.05 e or more.", "A Bader charge is not an oxidation state: in a salt it's usually smaller, and in an alloy it also counts how the atoms share the space.", "Our own script averages the atoms' charges, and gives any maximum of the density on a bond between two like atoms of a non-metal or metalloid to those atoms.", "The values leave out spin–orbit coupling.", "The remaining notes are on the crystal's structure and ground state.", "Nearly all the compounds of Ra from which the hull is built are copies of like elements' compounds, so a missing competing phase is likelier than usual.", "The gap in r²SCAN is typically 20 to 30% too narrow, by our tests.", "With spin–orbit coupling a gap in r²SCAN is usually too narrow, so it needn't be nearer the real one than the gap without.", "r²SCAN can choose the wrong magnetic order, or give one to a crystal that really has none."], "structure": {"cell": {"a": 6.67, "c": 5.941}, "sites": [["Ra", "2a", 0, 0, 0], ["Gd", "4h", 0.1746, 0.6746, 0.5], ["Pt", "2d", 0, 0.5, 0], ["O", "2b", 0, 0, 0.5], ["O", "8k", 0.3621, 0.8621, 0.26]], "relaxed_in": "r²SCAN", "starting_structure": "a guess, made by putting other elements into another crystal's structure, with its cell estimated from like compounds, by learned potentials and a fit to DFT's volumes"}, "values": {"mean_charges_e": {"Ra": 1.57, "Gd": 2.12, "Pt": 0.69, "O": -1.3}, "charges_of_unlike_sites_e": {"O1": -1.43, "O2": -1.27}, "mean_basin_volumes_Å3": {"Ra": 24.7, "Gd": 13.9, "Pt": 18.2, "O": 12.3}}, "ground_state": {"method": "r²SCAN", "program": "our DFT code", "energy_above_hull_meV_per_atom": 0, "magnetic_order": "antiferromagnetic"}, "run_times": {"this_property": ["Our DFT code, r²SCAN single point with Bader charges (18 atoms, 144 k-points, spin-polarised): 67 s on 16 vCPUs (Intel Xeon)."]}}